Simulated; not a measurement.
{"property": "ideal shear strength", "host": "CuZn", "host_structure": "B2", "load": "shear on (1 1 2) along [-1 -1 1]", "series": ["Ideal strengths of B2 CuZn", "The ideal strength of B2 crystals in shear on (1 1 2) along [-1 -1 1]"], "definition": "The crystal's (1 1 2) planes, whose normal is z, are sheared evenly towards [-1 -1 1], which is x, with its atoms and the other five stresses relaxed. The ideal strength is the first peak of the true stress against the engineering strain, along a path that keeps the cell's periodicity and the symmetry that the load leaves. It is an upper bound for a crystal with no defects, and real ones usually fail far below it.", "method": "r²SCAN, PBEsol and RPBE each relaxed the crystal and followed its own path, in VASP 6.6.1 (a patched build), in a cell of 2 atoms with 6,750 k-points and Methfessel–Paxton smearing of 0.2 eV. All values are from plane waves to 600 eV and the PAW datasets Cu_GW and Zn_GW. Stresses were corrected for the basis's Pulay stress. An optimiser of ours relaxed whatever the load's symmetry leaves free, until what was left should change the stress by about 1% or 0.02 GPa, though a point, even the peak, can be some 6% high where the crystal is about to give way. The highest point was then nudged, within that symmetry, and relaxed again more tightly. A fall of under 2% or 0.12 GPa isn't counted as a peak. The peak is the highest calculated point, so its strain can be off by half a step, and its stress can be about 2% low. The runs had no spin. r²SCAN's path was tested near its highest stress, and further back if it was unstable there. The test took the phonons by finite displacements (Phonopy), at the 16 wavevectors of a supercell of 32 atoms with 162 k-points, and long waves in every direction from the elastic constants under that stress. It misses instabilities at other wavevectors, and any that has healed by that strain. Wavevectors are in the conventional cell's reciprocal vectors. There is no spin–orbit coupling, zero-point motion or temperature.", "known_errors": "On the cases calculated so far, the main method missed its check against published measurements, most of them taken from abstracts or at second hand: a crystal's lowest limit in shear differed from the stress at an indenter's first pop-in by 38% (1.9 GPa) at the median of 22 crystals, and was the higher in 12, and the order was right in 83% of the pairs whose measurements differ by over 30%. In a sample of cases, a finer k-mesh with less smearing moved most peaks by under 1%, but several metals' by up to 7%. Where a curve pauses, the mesh can also decide whether that pause counts as the first peak, and so change the value severalfold. Single points in a second code, our DFT code, on the same structures gave most peak stresses within 2%, and all over 1 GPa within 6%. A metal's first slope is less certain than its peak. ", "doubts": ["Some of these results are doubtful; see the notes after them."], "peak_stress_GPa": {"r2SCAN": 0.61, "PBEsol": 0.41, "RPBE": 0.34}, "agreement": "The methods span 0.27 GPa, or 60% of their mean size.", "strain_at_the_peak_percent": {"r2SCAN": 5.7, "PBEsol": 5.2, "RPBE": 4.9}, "how_the_path_ends": {"r2SCAN and PBEsol": "The stress passes through a smooth peak.", "RPBE": "The stress falls steeply or the crystal gives way between the peak and a strain of 5.2%."}, "earlier_instability": "In r²SCAN no tested phonon or long wave is clearly unstable at a strain of 5.2%, where the stress is 97% of its highest.", "peak_stress_over_modulus_under_this_load_r2SCAN": 0.051, "unstrained_crystal": {"space_group": "Pm-3m (221)", "conventional_cell_to_which_the_indices_refer": {"r2SCAN": {"a_ang": 2.919}, "PBEsol": {"a_ang": 2.909}, "RPBE": {"a_ang": 3.002}}, "modulus_under_this_load_from_the_elastic_constants_r2SCAN_GPa": 11.8, "the_same_from_a_parabola_through_the_path's_first_three_points_r2SCAN_GPa": 10.6, "structure_r2SCAN": {"cell_ang": [[-1.685, 2.064, 1.192], [-1.685, -2.064, 1.192], [1.685, 0.0, 2.383]], "atoms_ang": ["Cu 0.000 0.000 0.000", "Zn -0.843 0.000 2.383"]}}, "path_r2SCAN": {"columns": ["strain_percent", "stress_GPa", "energy_meV_per_atom", "volume_change_percent", "strain_along_z_percent", "the_Cu–Cu_bond_that_stretches_most_ang"], "rows": ["0.0 | 0.0 | 0.0 | 0.0 | 0.0 | 2.919", "1.4 | 0.16 | 0.1 | 0.0 | 0.4 | 2.947", "3.5 | 0.43 | 0.5 | 0.0 | 1.1 | 2.989", "4.4 | 0.52 | 0.9 | 0.0 | 1.3 | 3.006", "5.2 | 0.59 | 1.2 | 0.0 | 1.6 | 3.023", "5.7 | 0.61 | 1.4 | 0.0 | 1.7 | 3.033", "6.1 | 0.59 | 1.6 | 0.0 | 1.8 | 3.041", "6.6 | 0.57 | 1.8 | 0.0 | 2.0 | 3.051", "7.0 | 0.5 | 2.0 | 0.0 | 2.2 | 3.06", "10.5 | 0.29 | 3.0 | 0.0 | 3.3 | 3.134"]}, "tests_of_stability_r2SCAN": {"columns": ["strain_percent", "lowest_phonon", "stiffness_of_the_softest_long_wave_GPa"], "rows": ["5.2 | 0.70 THz at q = (0, 0.5, 0.5) | 7.7"]}, "path_PBEsol_strain_percent_and_stress_GPa": "0.0 0.0; 1.4 0.11; 3.5 0.32; 4.4 0.38; 5.2 0.41; 6.1 0.39; 7.0 0.36; 10.5 0.11", "path_RPBE_strain_percent_and_stress_GPa": "0.0 0.0; 1.4 0.13; 2.4 0.23; 3.0 0.27; 3.5 0.3; 4.4 0.32; 4.9 0.34; 5.2 0.32", "at_the_highest_stress_r2SCAN": {"space_group": "C2/m (12)", "stresses_xx_yy_zz_yz_xz_xy_GPa_tension_positive": [0.01, 0.0, -0.01, 0.0, 0.61, 0.0], "bonds_in_the_cell_with_their_lengths_unstrained_and_here_ang": ["1 Cu–Cu: 2.92 to 3.03", "1 Zn–Zn: 2.92 to 3.03", "8 Cu–Zn: 2.53 to 2.53", "2 Cu–Cu: 2.92 to 2.86", "2 Zn–Zn: 2.92 to 2.86"], "structure": {"cell_ang": [[-1.618, 2.028, 1.212], [-1.618, -2.028, 1.212], [1.822, 0.0, 2.424]], "atoms_ang": ["Cu 0.000 0.000 0.000", "Zn -0.707 0.000 2.424"]}}, "notes_on_the_results": {"doubts": ["The peak in r²SCAN, PBEsol and RPBE is under 1.5 GPa. The k-mesh can move a metal's stress by a few tenths of a GPa, so it is rough, and may be a ripple that hides a later peak."]}, "run_times": ["r²SCAN relaxation of the crystal, in VASP (2 atoms): 148 s on 16 vCPUs (Intel Xeon).", "r²SCAN relaxations along the path, in VASP, 2 runs (2 atoms): 869 to 1,272 s each on 16 vCPUs (AMD EPYC, Intel Xeon).", "r²SCAN phonons and stiffness of the unstrained crystal, in VASP (32 atoms): 2,739 s on 32 vCPUs (AMD EPYC).", "r²SCAN phonons and stiffness of the strained crystal, in VASP (32 atoms): 6,259 s on 32 vCPUs (AMD EPYC).", "PBEsol relaxation of the crystal, in VASP (2 atoms): 32 s on 16 vCPUs (AMD EPYC).", "PBEsol relaxations along the path, in VASP (2 atoms): 637 s on 16 vCPUs (Intel Xeon).", "RPBE relaxation of the crystal, in VASP (2 atoms): 39 s on 16 vCPUs (AMD EPYC).", "RPBE relaxations along the path, in VASP (2 atoms): 1,004 s on 16 vCPUs (AMD EPYC)."]}